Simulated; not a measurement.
{"material": "Cmcm ZrSi₂(001) on P31c Si₃N₄(10-10)", "family": "metals on semiconductors and insulators", "design": {"substrate": "Si3N4 P31c", "film": "ZrSi2", "fit": 1}, "method": "One abrupt interface between two stoichiometric slabs in vacuum, at 0 K, with the film strained to the substrate. Indices are on the axes of each space group's standard setting. Each crystal was relaxed beforehand in r²SCAN+rVV10 in VASP. The learned potential PET-MAD ranked its faces and endings, and with D3 chose the arrangement, and but for magnetic metals and some other magnets set the film's thinning and inner displacements and each slab's far face, which DFT holds as they are. r²SCAN+rVV10 in our DFT code (PAW, 480 eV, dipole correction) relaxed up to 6 Å on each side of the interface, and the same atoms of each slab alone, for up to three pairs of endings. The values are those of the pair with the highest work of separation less the cost of its two cuts, which is the potential's less what the bare slabs gain in DFT. Band edges are those of the unstrained bulk crystals in HSE06, plus any spin–orbit shift from r²SCAN in VASP, lined up by the atoms' potentials in each slab's middle, and followed to the interface along any field there.", "check_against_measurements": {"summary": "The barriers were compared with published measurements on 249 pairs, whatever face was measured and with a pair's two barriers related by its measured gap, and were 0.45 eV off for electrons and 0.53 for holes (root mean square), with the largest misses on wide gaps. Their differences between two substrates under one metal beat predicting none, though for electrons only narrowly without the gaps of over 5 eV, but those between two metals on one substrate didn't: they were 0.44 eV off against 0.38, though 70% of those measured at 0.2 eV or more had the right sign. The works were compared with those of 62 pairs, mostly from liquid drops on ceramics or glass and then raised by 28% (the median by which the solid metals' calculated surface energies exceed their liquids' measured surface tensions), and were 0.76 J/m² too high on average, most of all on nitrides, SiC and diamond, and their differences were worse than predicting none (1.04 against 0.54 J/m²). The dipole is unchecked. Where two metals' barriers were calculated to differ by 0.65 eV or more, the measured difference was typically a third of that, so a ranking of metals is the calculation's, and may not hold in real contacts. The 25 electron barriers that were calculated at 0.6 eV or less, with 1.5 eV or more for holes, were 0.5 eV too low on average. About a fifth of the library was added after this comparison: most of its magnets, ordered alloys and semimetals, every crystal of over 24 atoms, and those with Pr, Nd or a noble gas. Eleven electron barriers with those metals, seven of them Cr's, were then 0.77 eV off, or 0.43 without Cr on BN, which was 2.2 eV too low. Three more were stopped unfinished.", "properties": {"electron barrier": {"bar": "missed, with an error in a change of substrate of 0.63 eV, against a bar of 0.40 and 1.31 for predicting no change", "least_change_taken_as_resolved": "0.65 eV"}, "hole barrier": {"bar": "missed, with an error in a change of substrate of 0.80 eV, against a bar of 0.40 and 1.71 for predicting no change", "least_change_taken_as_resolved": "0.8 eV"}}, "failed": {"a barrier's change between two metals on one substrate": "an error of 0.44 eV, against a bar of 0.40 and 0.38 for predicting no change", "work of separation": "an error in a change of 1.04 J/m², against a bar of 0.45 and 0.54 for predicting no change"}}, "known_limit": "Against measurements of liquid metals on crystals with a gap, this method's works of separation did worse than predicting no change. They are those of ideal, clean faces, and can be many times the measured ones, above all on diamond, SiC and nitrides.", "warnings": ["Only those faces of Si₃N₄ that have small cells were tried, so it may have one of lower energy.", "Nothing tests how far the two crystals would react in time, or whether this interface could be grown. Other faces, endings or oxygen contents can give very different values."], "caution": "Some of these results are doubtful; see the notes after them.", "substrate": {"formula": "Si3N4", "space_group": "P31c", "lattice_lengths_A": [7.744, 7.744, 5.614], "face": "(10-10)", "cells_in_the_ending": 1, "outer_planes_before_relaxing": "N₂, Si₂N at 0.5 Å, Si at 1.1 Å, Si at 1.7 Å (the cut goes through a plane of N₄, and leaves it partly filled, with N₂)", "on_the_relaxed_bare_face": "each element's outermost atom lies at a depth of 0.0 Å for N and 0.7 Å for Si", "hse06_gap_eV": 6.14, "r2scan_rvv10_gap_without_spin_orbit_coupling_eV": 5.31, "spin_orbit_coupling_included": false, "bare_ionisation_energy_eV": 8.44, "bare_electron_affinity_eV": 2.3}, "film": {"formula": "ZrSi2", "space_group": "Cmcm", "lattice_lengths_A": [3.682, 14.811, 3.664], "face": "(001)", "cells_in_the_ending": 1, "outer_planes_before_relaxing": "ZrSi₂, ZrSi₂ at 1.8 Å", "on_the_relaxed_bare_face": "each element's outermost atom lies at a depth of 0.0 Å for Si and 0.3 Å for Zr", "note": "The lattice lengths are the unstrained crystal's, and the bare levels the strained film's.", "bare_work_function_eV": 4.52}, "fit": "3 cells of ZrSi₂(001) on 2 of Si₃N₄(10-10), with [3-10] along [1-213], in 86.9 Å² and 231 atoms; the film is strained by +4.6% and +1.6% in the plane and −1.6% along its normal", "values": {"electron_barrier_eV": 4.18, "hole_barrier_eV": 1.96, "work_of_separation_J_per_m2": 2.28, "shortest_distance_across_A": 1.71, "interface_dipole_eV": -1.96}, "standard_errors": {"work_of_separation_J_per_m2": 0.12, "electron_barrier_eV": 0.04, "hole_barrier_eV": 0.04, "interface_dipole_eV": 0.93, "shortest_distance_across_A": 0.14}, "definitions": {"electron_barrier_eV": "The substrate's conduction edge less the Fermi level.", "hole_barrier_eV": "The Fermi level less the substrate's valence edge.", "work_of_separation_J_per_m2": "The energy to part the interface into two relaxed slabs, with the film still strained.", "shortest_distance_across_A": "The shortest distance between an atom of the substrate and one of the film.", "interface_dipole_eV": "How far joining raises the film's levels against the substrate's, from where a common vacuum level puts them.", "standard_errors": "Rough allowances for tied endings, a field in a slab, charge in r²SCAN's bands or a semimetal's gap on the k-mesh. They aren't statistical, and leave out the method's own error."}, "search": ["the learned potential PET-MAD, with D3's dispersion, relaxed 32 placings of 2 pairs of endings, and has a work of separation of 2.39 J/m² for this one", "Si₃N₄ ends, before relaxing and in one cell of its face, in N₂, Si₂N at 0.5 Å, Si at 1.1 Å, Si at 1.7 Å (the cut goes through a plane of N₄, and leaves it partly filled, with N₂)", "ZrSi₂ ends, before relaxing and in one cell of its face, in ZrSi₂, ZrSi₂ at 1.8 Å"], "other_endings": ["in the same DFT with Si₃N₄ ending in Si, SiN at 0.7 Å, N₄ at 1.2 Å, Si at 1.7 Å (the cut goes through a plane of Si₂, and leaves it partly filled, with Si), which ranks 0.01 J/m² behind: electron barrier 4.10 eV, hole barrier 2.04 eV, dipole −0.10 eV and work of separation 2.05 J/m², with a bare ionisation energy of 6.67 eV for Si₃N₄ and Zr–N nearest across (its joined cell's furthest atom, of Zr, moved 1.52 Å; less sure, for states deep in a bare slab's gap and a rearranged joined cell)", "another pair of endings ties with the first, in this ranking or in the potential's alone, so its values could have come first"], "bonding": "shortest distance across 1.71 Å (Si–N, the film's atom first); contacts within 1.17 times their covalent radii and 0.7 Å of both atoms' shortest: Si–N 4.6 per nm² at 1.71–1.87 Å, Zr–N 3.5 per nm² at 2.01–2.28 Å, Si–Si 3.5 per nm² at 2.39–2.46 Å, Zr–Si 2.3 per nm² at 2.75–2.90 Å", "structure": {"cell_A": [[5.614, 7.744, 0.0], [-5.614, 7.744, 0.0], [0.0, 0.0, 46.08]], "symbols": "N N N Si Si Si Si N N N N N Si Si Si Si N N N N N Si Si Si Si N N N N N N Si Si Si Si N N N N N Si Si Si Si N N N N N Si Si Si Si N N N N N N Si Si Si Si N N N N N Si Si Si Si N N N N N Si Si Si Si N N N N N N Si Si Si Si N N N N N Si Si Si Si N N N N N Si Si Si Si N N N N N N Si Si Si Si N N N N N Si Si Si Si N N N N N Si Si Si Si N N N N N N Si Si Si Si N N N N N Si Si Si Si N N N N N Si Si Si Si N N N Zr Si Si Zr Si Si Zr Si Si Zr Si Si Zr Si Si Zr Si Si Zr Si Si Zr Si Si Zr Si Si Zr Si Si Zr Si Si Zr Si Si Zr Si Si Zr Si Si Zr Si Si Zr Si Si Zr Si Si Zr Si Si Zr Si Si Zr Si Si Zr Si Si", "substrate_atoms": 168, "positions_from_the_learned_potential_A": [[2.78, 3.97, 7.32], [0.84, 6.24, 6.74], [-4.1, 9.03, 6.92], [0.68, 7.75, 7.43], [1.84, 5.33, 7.62], [1.75, 2.57, 7.93], [-1.45, 11.32, 8.59], [0.14, 2.8, 8.82], [-2.6, 10.15, 9.13], [-0.17, 7.74, 8.97], [1.54, 5.55, 9.29], [-1.34, 12.81, 9.49], [-0.02, 13.92, 9.75], [-0.03, 9.18, 10.01], [2.8, 5.23, 10.41], [-2.83, 9.98, 10.78], [-4.17, 8.93, 10.99], [-1.27, 9.4, 11.28], [2.49, 3.85, 11.38], [0.18, 6.54, 11.43], [2.99, 6.52, 11.53], [1.59, 7.45, 11.89], [4.45, 6.43, 12.48], [-1.17, 9.37, 13.02], [2.81, 4.09, 13.05], [-1.28, 12.64, 13.29], [-2.59, 10.2, 13.58], [1.64, 7.74, 13.6], [4.45, 7.74, 13.6], [0.22, 2.45, 13.62], [1.53, 4.9, 13.9], [-0.0, 11.84, 14.15], [-3.97, 9.37, 14.18], [1.64, 6.43, 14.72], [4.45, 7.43, 15.3], [0.22, 6.5, 15.71], [3.02, 6.54, 15.73], [-0.32, 11.62, 15.83], [-4.08, 9.43, 15.91], [-1.28, 8.9, 16.21], [-0.0, 10.05, 16.48], [-0.0, 12.97, 16.87], [-2.81, 9.09, 17.03], [2.81, 6.17, 17.42], [1.53, 5.03, 17.69], [-1.28, 13.3, 17.99], [2.49, 7.74, 18.07], [0.22, 2.66, 18.17], [-2.59, 10.37, 18.19], [1.64, 3.56, 18.6], [-1.17, 10.3, 19.18], [-1.17, 13.24, 19.73], [-2.81, 7.97, 19.75], [-1.28, 8.77, 20.0], [3.02, 6.32, 20.28], [1.64, 3.87, 20.3], [-1.16, 11.62, 20.3], [0.22, 6.32, 20.33], [-4.08, 8.77, 20.61], [-0.0, 7.97, 20.85], [1.64, 5.5, 20.88], [1.66, 2.56, 21.43], [-1.17, 11.32, 22.01], [0.24, 2.65, 22.41], [-2.59, 10.44, 22.49], [-0.32, 7.71, 22.53], [1.52, 5.49, 22.64], [-1.3, 12.8, 22.92], [-0.02, 13.95, 23.14], [0.05, 9.06, 23.53], [2.79, 5.2, 23.8], [-2.73, 10.04, 24.19], [-4.07, 8.96, 24.46], [-1.17, 9.41, 24.69], [2.72, 3.86, 24.95], [0.16, 6.44, 24.89], [2.94, 6.48, 24.95], [1.52, 7.42, 25.47], [4.43, 6.58, 25.77], [-0.85, 9.19, 26.38], [-2.38, 11.88, 26.61], [-1.0, 13.0, 26.93], [-1.95, 10.3, 27.15], [-1.44, 7.62, 26.9], [-2.83, 3.97, 7.32], [0.84, 13.99, 6.74], [1.52, 9.03, 6.92], [-4.94, 7.75, 7.43], [-3.77, 5.33, 7.62], [1.75, 10.31, 7.93], [-1.45, 3.57, 8.59], [0.14, 10.54, 8.82], [3.02, 10.15, 9.13], [5.45, 7.74, 8.97], [1.54, 13.3, 9.29], [-1.34, 5.07, 9.49], [-0.02, 6.18, 9.75], [-0.03, 1.43, 10.01], [-2.82, 5.23, 10.41], [2.79, 9.98, 10.78], [1.44, 8.93, 10.99], [4.35, 9.4, 11.28], [2.49, 11.59, 11.38], [0.18, 14.29, 11.43], [-2.62, 6.52, 11.53], [-4.03, 7.45, 11.89], [-1.17, 6.43, 12.48], [-1.17, 1.63, 13.02], [-2.81, 4.09, 13.05], [-1.28, 4.9, 13.29], [3.02, 10.2, 13.58], [-3.97, 7.74, 13.6], [-1.16, 7.74, 13.6], [0.22, 10.2, 13.62], [1.53, 12.64, 13.9], [-0.0, 4.09, 14.15], [1.64, 9.37, 14.18], [-3.97, 6.43, 14.72], [-1.17, 7.43, 15.3], [0.22, 14.24, 15.71], [-2.59, 6.54, 15.73], [-0.32, 3.87, 15.83], [1.53, 9.43, 15.91], [4.34, 8.9, 16.21], [-0.0, 2.3, 16.48], [-0.0, 5.22, 16.87], [2.81, 9.09, 17.03], [-2.81, 6.17, 17.42], [1.53, 12.77, 17.69], [-1.28, 5.56, 17.99], [-3.12, 7.74, 18.07], [0.22, 10.41, 18.17], [3.02, 10.37, 18.19], [1.64, 11.3, 18.6], [-1.17, 2.56, 19.18], [-1.17, 5.5, 19.73], [2.81, 7.97, 19.75], [4.34, 8.77, 20.0], [-2.59, 6.32, 20.28], [1.64, 11.62, 20.3], [-1.16, 3.87, 20.3], [0.22, 14.07, 20.33], [1.53, 8.77, 20.61], [-0.0, 0.22, 20.85], [-3.97, 5.5, 20.88], [1.64, 10.3, 21.41], [-1.17, 3.54, 22.0], [0.22, 10.36, 22.4], [3.02, 10.39, 22.42], [5.28, 7.8, 22.55], [1.47, 13.29, 22.57], [-1.32, 5.01, 22.91], [-0.02, 6.13, 23.19], [0.03, 1.42, 23.6], [-2.88, 5.21, 23.67], [2.78, 10.04, 24.1], [1.56, 8.82, 24.36], [-1.23, 1.94, 24.68], [2.3, 11.6, 24.69], [0.21, 14.33, 24.81], [-2.68, 6.52, 24.73], [-3.99, 7.45, 25.39], [-1.33, 6.36, 25.77], [-1.21, 1.85, 26.43], [2.44, 11.81, 26.39], [-1.68, 4.95, 26.71], [2.86, 10.24, 26.97], [4.32, 7.94, 26.72], [-3.36, 7.43, 39.04], [2.26, 5.36, 39.34], [-1.49, 9.55, 39.0], [-1.49, 11.92, 37.47], [-1.49, 6.54, 37.32], [-3.36, 9.69, 37.4], [-3.36, 7.47, 35.54], [2.25, 4.96, 35.57], [-1.49, 9.68, 35.53], [-1.49, 11.87, 33.76], [-1.49, 6.58, 33.76], [-3.36, 9.67, 33.76], [-3.38, 7.45, 31.93], [2.23, 4.96, 32.02], [-1.5, 9.69, 31.97], [-1.48, 11.97, 30.29], [-1.5, 6.57, 30.08], [-3.43, 9.73, 30.2], [-3.24, 7.64, 28.24], [1.68, 5.21, 28.08], [-1.52, 9.79, 28.79], [0.38, 7.43, 39.04], [0.38, 13.1, 39.34], [2.25, 9.55, 39.0], [2.25, 11.92, 37.47], [2.25, 6.54, 37.32], [0.38, 9.69, 37.4], [0.38, 7.47, 35.54], [0.38, 12.7, 35.57], [2.25, 9.68, 35.53], [2.25, 11.87, 33.76], [2.25, 6.58, 33.76], [0.38, 9.67, 33.76], [0.37, 7.47, 31.94], [0.42, 12.76, 31.97], [2.27, 9.65, 32.01], [2.3, 11.88, 30.21], [2.15, 6.35, 30.13], [0.45, 9.8, 30.17], [0.34, 7.64, 28.33], [0.71, 12.94, 27.71], [2.33, 9.56, 28.5], [4.12, 7.43, 39.04], [-1.49, 5.36, 39.34], [0.38, 1.8, 39.0], [0.38, 4.18, 37.47], [0.38, 14.28, 37.32], [4.12, 9.69, 37.4], [4.12, 7.47, 35.54], [-1.49, 4.96, 35.57], [0.38, 1.94, 35.53], [0.38, 4.13, 33.76], [0.38, 14.32, 33.76], [4.12, 9.67, 33.76], [4.12, 7.42, 31.95], [-1.5, 5.06, 31.95], [0.36, 1.88, 32.02], [0.36, 4.12, 30.25], [0.54, 14.06, 29.96], [4.17, 9.63, 30.12], [4.1, 7.3, 28.62], [-1.3, 4.86, 28.38], [0.32, 1.97, 28.36]], "relaxed_positions_A": [[2.78, 3.97, 7.32], [0.84, 6.24, 6.74], [-4.1, 9.03, 6.92], [0.68, 7.75, 7.43], [1.84, 5.33, 7.62], [1.75, 2.57, 7.93], [-1.45, 11.32, 8.59], [0.14, 2.8, 8.82], [-2.6, 10.15, 9.13], [-0.17, 7.74, 8.97], [1.54, 5.55, 9.29], [-1.34, 12.81, 9.49], [-0.02, 13.92, 9.75], [-0.03, 9.18, 10.01], [2.8, 5.23, 10.41], [-2.83, 9.98, 10.78], [-4.17, 8.93, 10.99], [-1.27, 9.4, 11.28], [2.49, 3.85, 11.38], [0.18, 6.54, 11.43], [2.99, 6.52, 11.53], [1.59, 7.45, 11.89], [4.45, 6.43, 12.48], [-1.17, 9.37, 13.02], [2.81, 4.09, 13.05], [-1.28, 12.64, 13.29], [-2.59, 10.2, 13.58], [1.64, 7.74, 13.6], [4.45, 7.74, 13.6], [0.22, 2.45, 13.62], [1.53, 4.9, 13.9], [-0.0, 11.84, 14.15], [-3.97, 9.37, 14.18], [1.64, 6.43, 14.72], [4.45, 7.43, 15.3], [0.22, 6.5, 15.71], [3.02, 6.54, 15.73], [-0.32, 11.62, 15.83], [-4.08, 9.43, 15.91], [-1.28, 8.9, 16.21], [-0.0, 10.05, 16.48], [-0.0, 12.97, 16.87], [-2.81, 9.09, 17.03], [2.81, 6.17, 17.42], [1.53, 5.03, 17.69], [-1.28, 13.3, 17.99], [2.49, 7.74, 18.07], [0.22, 2.66, 18.17], [-2.59, 10.37, 18.19], [1.64, 3.56, 18.6], [-1.17, 10.3, 19.18], [-1.17, 13.24, 19.73], [-2.81, 7.97, 19.75], [-1.28, 8.77, 20.0], [3.02, 6.32, 20.28], [1.64, 3.87, 20.3], [-1.16, 11.62, 20.3], [0.22, 6.32, 20.33], [-4.08, 8.77, 20.61], [-0.0, 7.97, 20.85], [1.64, 5.5, 20.88], [1.66, 2.56, 21.44], [-1.17, 11.32, 22.02], [0.24, 2.66, 22.41], [-2.59, 10.44, 22.51], [-0.3, 7.71, 22.54], [1.52, 5.5, 22.65], [-1.3, 12.8, 22.93], [-0.02, 13.96, 23.17], [0.05, 9.06, 23.54], [2.8, 5.21, 23.81], [-2.74, 10.05, 24.21], [-4.08, 8.97, 24.47], [-1.18, 9.41, 24.7], [2.74, 3.88, 24.97], [0.14, 6.43, 24.91], [2.94, 6.49, 24.97], [1.51, 7.41, 25.49], [4.44, 6.58, 25.82], [-0.87, 9.18, 26.39], [-2.4, 11.89, 26.65], [-1.03, 13.02, 27.02], [-1.95, 10.31, 27.17], [-1.46, 7.63, 26.91], [-2.83, 3.97, 7.32], [0.84, 13.99, 6.74], [1.52, 9.03, 6.92], [-4.94, 7.75, 7.43], [-3.77, 5.33, 7.62], [1.75, 10.31, 7.93], [-1.45, 3.57, 8.59], [0.14, 10.54, 8.82], [3.02, 10.15, 9.13], [5.45, 7.74, 8.97], [1.54, 13.3, 9.29], [-1.34, 5.07, 9.49], [-0.02, 6.18, 9.75], [-0.03, 1.43, 10.01], [-2.82, 5.23, 10.41], [2.79, 9.98, 10.78], [1.44, 8.93, 10.99], [4.35, 9.4, 11.28], [2.49, 11.59, 11.38], [0.18, 14.29, 11.43], [-2.62, 6.52, 11.53], [-4.03, 7.45, 11.89], [-1.17, 6.43, 12.48], [-1.17, 1.63, 13.02], [-2.81, 4.09, 13.05], [-1.28, 4.9, 13.29], [3.02, 10.2, 13.58], [-3.97, 7.74, 13.6], [-1.16, 7.74, 13.6], [0.22, 10.2, 13.62], [1.53, 12.64, 13.9], [-0.0, 4.09, 14.15], [1.64, 9.37, 14.18], [-3.97, 6.43, 14.72], [-1.17, 7.43, 15.3], [0.22, 14.24, 15.71], [-2.59, 6.54, 15.73], [-0.32, 3.87, 15.83], [1.53, 9.43, 15.91], [4.34, 8.9, 16.21], [-0.0, 2.3, 16.48], [-0.0, 5.22, 16.87], [2.81, 9.09, 17.03], [-2.81, 6.17, 17.42], [1.53, 12.77, 17.69], [-1.28, 5.56, 17.99], [-3.12, 7.74, 18.07], [0.22, 10.41, 18.17], [3.02, 10.37, 18.19], [1.64, 11.3, 18.6], [-1.17, 2.56, 19.18], [-1.17, 5.5, 19.73], [2.81, 7.97, 19.75], [4.34, 8.77, 20.0], [-2.59, 6.32, 20.28], [1.64, 11.62, 20.3], [-1.16, 3.87, 20.3], [0.22, 14.07, 20.33], [1.53, 8.77, 20.61], [-0.0, 0.22, 20.85], [-3.97, 5.5, 20.88], [1.64, 10.3, 21.41], [-1.17, 3.54, 22.0], [0.22, 10.36, 22.4], [3.02, 10.38, 22.41], [5.3, 7.8, 22.55], [1.47, 13.3, 22.57], [-1.32, 5.01, 22.91], [-0.02, 6.13, 23.2], [0.03, 1.42, 23.6], [-2.88, 5.22, 23.67], [2.78, 10.04, 24.1], [1.56, 8.83, 24.38], [-1.23, 1.93, 24.68], [2.32, 11.61, 24.68], [0.2, 14.31, 24.84], [-2.67, 6.53, 24.73], [-3.99, 7.45, 25.41], [-1.35, 6.36, 25.79], [-1.21, 1.86, 26.43], [2.39, 11.82, 26.38], [-1.75, 4.98, 26.76], [2.85, 10.25, 26.95], [4.33, 7.96, 26.75], [-3.45, 7.48, 39.09], [2.17, 5.41, 39.39], [-1.57, 9.6, 39.05], [-1.58, 11.97, 37.52], [-1.57, 6.59, 37.37], [-3.45, 9.74, 37.44], [-3.45, 7.52, 35.59], [2.17, 5.01, 35.62], [-1.57, 9.73, 35.58], [-1.58, 11.92, 33.81], [-1.58, 6.63, 33.81], [-3.45, 9.72, 33.81], [-3.47, 7.49, 31.95], [2.14, 5.02, 32.05], [-1.58, 9.74, 32.01], [-1.57, 11.98, 30.31], [-1.58, 6.6, 30.12], [-3.51, 9.74, 30.19], [-3.3, 7.62, 28.23], [1.65, 5.15, 28.15], [-1.57, 9.79, 28.8], [0.3, 7.48, 39.09], [0.3, 13.15, 39.39], [2.17, 9.6, 39.05], [2.17, 11.97, 37.52], [2.17, 6.59, 37.37], [0.3, 9.74, 37.44], [0.3, 7.52, 35.59], [0.3, 12.75, 35.62], [2.17, 9.73, 35.58], [2.17, 11.92, 33.81], [2.17, 6.63, 33.81], [0.29, 9.72, 33.81], [0.29, 7.5, 31.98], [0.31, 12.82, 32.01], [2.19, 9.7, 32.04], [2.16, 11.92, 30.26], [2.08, 6.4, 30.15], [0.38, 9.78, 30.21], [0.29, 7.66, 28.36], [0.66, 12.82, 27.78], [2.27, 9.65, 28.5], [4.04, 7.48, 39.09], [-1.57, 5.41, 39.39], [0.3, 1.85, 39.05], [0.3, 4.23, 37.52], [0.3, 14.33, 37.37], [4.04, 9.74, 37.44], [4.04, 7.52, 35.59], [-1.58, 5.01, 35.62], [0.3, 1.99, 35.58], [0.29, 4.18, 33.81], [0.3, 14.37, 33.81], [4.04, 9.72, 33.81], [4.04, 7.45, 31.98], [-1.58, 5.11, 31.99], [0.28, 1.94, 32.03], [0.28, 4.18, 30.28], [0.41, 14.16, 30.01], [4.08, 9.67, 30.15], [4.0, 7.36, 28.64], [-1.47, 4.82, 28.44], [0.26, 2.02, 28.39]], "largest_force_eV_per_A": 0.047}, "notes_on_the_results": {"warnings": ["Si₃N₄'s bare levels, and so the dipole, are those of its partly filled plane, and may be far from a real surface's. So may the line-up, where the crystals hardly bond.", "Alone, the slab of Si₃N₄ has rearranged, moving an atom of N by 1.2 Å. Its bare levels are that slab's, and the work is measured against it."]}, "run_times": ["structure search with the learned potential PET-MAD and D3 (231 atoms): 1,038 s on 16 vCPUs (AMD EPYC).", "r²SCAN+rVV10 potentials and edges of a bulk crystal in our DFT code (28 atoms): 8 s on 16 vCPUs (AMD EPYC).", "HSE06 band edges of a bulk crystal in our DFT code (28 atoms): 12 s on 16 vCPUs (AMD EPYC).", "r²SCAN+rVV10 relaxation of a slab in our DFT code, 5 runs (63 to 231 atoms): 53 to 1,310 s each on 16 vCPUs (AMD EPYC, Intel Xeon).", "r²SCAN+rVV10 single point of a slab in our DFT code, 5 runs (63 to 231 atoms): 71 to 391 s each on 16 vCPUs (AMD EPYC, Intel Xeon)."]}